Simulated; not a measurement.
{"formula": "La3ScTe6", "space_group": "Pnnm", "property": "band gap", "method": {"name": "HSE06, without phonons or spin–orbit coupling", "program": "dft", "known_error": "In our tests on 27 semiconductors to which it gave under 1 eV, HSE06 missed the measured gap by 0.2 eV on average."}, "notes": ["Spin–orbit coupling, which is left out, may narrow or close this gap.", "In our tests on 257 tellurides, it took 0.2 eV off the gap in the median, and up to 0.6."], "values": {"band_gap_eV": 0.33, "gap_type": "direct", "valence_top_at": "Γ", "conduction_bottom_at": "Γ", "least_direct_gap_eV": 0.33, "band_gap_with_spin_orbit_eV": null}, "structure": {"cell": {"a": 15.599, "b": 18.856, "c": 4.405}, "sites": [["La", "4g", 0.2456, 0.0978, 0], ["La", "4g", 0.3216, 0.8502, 0], ["La", "4g", 0.4482, 0.2811, 0], ["Sc", "2a", 0, 0, 0], ["Sc", "2c", 0, 0.5, 0], ["Te", "4g", 0.1029, 0.2434, 0], ["Te", "4g", 0.1255, 0.8936, 0], ["Te", "4g", 0.1847, 0.4782, 0], ["Te", "4g", 0.1888, 0.7112, 0], ["Te", "4g", 0.4131, 0.5774, 0], ["Te", "4g", 0.4748, 0.1026, 0]], "relaxed_in": "r²SCAN+rVV10", "starting_structure": "a guess, made by putting other elements into another crystal's structure, and relaxing or resizing it with learned potentials"}, "ground_state": {"method": "r²SCAN+rVV10", "program": "dft", "energy_above_hull_meV_per_atom": 0, "band_gap_eV": 0.11, "band_gap_with_spin_orbit_eV": 0.0, "magnetic_order": "none"}, "notes_on_the_results": {"notes": ["HSE06 with spin–orbit coupling gave no result. By the plan of the DFT code, the quick way to the hybrid's levels with spin–orbit coupling needs more memory than this cell's run had here, and no run with more gave a result. Another build or program may need far less."]}, "run_times": {"this_property": ["HSE06 single point with band energies, 5 runs (40 atoms): from 65 s (4 k-points, bands at 3 k-points) to 2.8 min (10 k-points, bands at 5 k-points) on 32 vCPUs (Intel Xeon), summing to 9.3 min.", "HSE06 single point (40 atoms, 10 k-points): 63 s on 32 vCPUs (Intel Xeon).", "HSE06+SOC single point (40 atoms, 10 k-points): 21 min on 32 vCPUs (Intel Xeon).", "The DFT code, check of an input that wasn't run, unfinished: 39 s on 32 vCPUs (AMD EPYC).", "r²SCAN single point (40 atoms, 8 k-points): 25 s on 4 vCPUs (AMD EPYC).", "r²SCAN single point (40 atoms, 28 k-points): 28 s on 16 vCPUs (Intel Xeon).", "r²SCAN single point with band energies, 2 runs (40 atoms, 16 k-points): 17 s (bands at 5 k-points) and 3.2 min (bands at 64 k-points) on 16 vCPUs.", "r²SCAN+SOC single point with band energies (40 atoms, 12 k-points, with a search for the band edges over many further k-points): 97 s on 16 vCPUs (AMD EPYC).", "Together these used 18 vCPU-hours.", "Of these, the runs added for a study of the band edges with spin–orbit coupling (methods run: r²SCAN, r²SCAN+SOC) used 90 vCPU-minutes.", "A calculation may also rest on runs that weren't added for it."]}}